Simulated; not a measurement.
{"reaction": "Sc(MeCp)3 + HCOOH → Sc(HCOO)(MeCp)2 + MeCpH", "what": "Protolysis in the gas: the HCOO of HCOOH takes the place of MeCp on Sc, and that leaves with its H.", "abbreviations": {"MeCpH": "1-methylcyclopentadiene, C6H8", "MeCp": "methylcyclopentadienyl, C6H7", "HCOO": "formate"}, "about": "One reaction of two uncharged molecules in the gas. The first is a precursor for atomic layer or chemical vapour deposition, a fragment of one or the product of its earlier exchanges, and the other a co-reactant, etchant, by-product or radical that it may meet. Such reactions run where doses overlap, and are only analogues of those on a surface. The reaction was listed by rule, so the same pair may react faster in another way, and its molecules may never have been made. Each is taken as a monomer, though some, such as BH3 and many of Al's, dimerise. Formulas show which atoms are joined, and no multiple bonds.", "method": {"program": "PySCF 2.15.1, in Gaussian basis sets with density fitting. Elements beyond Kr have scalar-relativistic core potentials, and lighter ones no relativity.", "search": "The learned potential OrbMol-v2 searched each molecule's shapes, conformers and spins. It sought the path from random guesses with the bonds half made, and by drawing the free molecules together, and followed each saddle down on both sides. Isomers of one complex are taken to interconvert freely.", "structures": "The lowest few forms of each molecule and the lowest path's saddles were relaxed in ωB97X-D3(BJ), in def2-TZVP with def2-SVP on C and H. So were that path's intermediates, and the reactants' complex and the deepest one where the potential binds them by over 34 kJ/mol, in one whole spin. That functional also gave the harmonic vibrations (by finite differences), the dipoles, the Mayer bond orders and the Hirshfeld charges, whose free atoms are spherical, spin-restricted Hartree–Fock ones.", "energies": "Single points on those structures in def2-TZVPD, with no counterpoise correction. ωB97M-V is the main method, and each molecule has the spin that is lowest in it. Open shells are unrestricted, and so is a singlet saddle, pair's complex or molecule with a partly filled d shell, where ωB97X-D3(BJ) finds that lower. Those states were tested for stability only in that functional, from which the others start. The d⁰ molecules of Cr, Ru and Os were tested too, unless a doubt says otherwise, but are taken as open shells only where all four functionals prefer that by 8 kJ/mol or more, since exact exchange favours it. Other singlet molecules are restricted and untested. r²SCAN has no exact exchange, and usually puts barriers too low. Spin–orbit coupling is left out, but for the levels of free O, OH and halogen atoms, which are from separate first-order PBE0 runs in our DFT code.", "thermal_terms": "Ideal gases at 1 bar, of rigid rotors with unscaled harmonic vibrations, each in one conformer. The entropy of modes under about 100 cm⁻¹ is damped by Grimme's formula. All the methods share these terms.", "rates": "Transition-state theory from the free reactants over each saddle, with Eckart's tunnelling. That is in series with their meeting, as hard spheres 5 Å across, and with the products' parting, by detailed balance with such a meeting (or for a single product, with its falling apart at kT/h). They're forward rates, in the limit of high pressure, with any complex in a steady state. An error of 10 kJ/mol changes one eightfold at 300 °C. The shared entropies' error can be tenfold too, and isn't in the spread."}, "known_errors": ["Against measurements on small molecules, ωB97M-V missed three of our five marks. Its reaction enthalpies are off by 7 kJ/mol on average (8%) in 27 cases with no transition metal, which passed, and by 20 (24%) in 14 with one, which missed. Its 16 rates of abstraction are off threefold on average, which passed. Its 12 other rates are off twentyfold, and their changes between like cases by 106%, which missed. The worst are its only two of transition metals: Ti(NMe2)4 with NH3 is ten million times too slow, for no known reason, and Fe(CO)4 with H2, which changes spin, 20,000 times too fast. Its 20 activation energies are off by 7 kJ/mol (42%), which missed. In that order CCSD(T), which lacks that Ti case, is off by 6%, 16%, elevenfold, eightfold and 21%. Four more cases have no calculated rate. Nearly all the rates are of silanes and germanes, and none is of Mo, W, Ru, Rh or Ir, nor of an exchange between centres, a silylation, an addition to an oxo or a transfer of O.", "In 47 random cases with a rate, most of them small, a separate search from other random starts gave one over ten times higher in 1 (2%), by 300,000 times, and over ten times lower in 2.", "DFT refines only the potential's lowest saddle for a stage, unless that fails. "], "molecules": {"Sc(MeCp)3": {"spin": "singlet", "reacting_bonds": ["Sc–C 2.50 Å, order 0.35; summed over that group's 5 donor atoms, 1.63"], "charges_e": ["Sc +0.42"], "dipole_D": 0.89, "symmetry_number": 3}, "HCOOH": {"spin": "singlet", "reacting_bonds": ["H–O 0.97 Å, order 0.95"], "dipole_D": 1.52, "symmetry_number": 1}, "Sc(HCOO)(MeCp)2": {"spin": "singlet", "reacting_bonds": ["Sc–O 2.19 Å, order 0.53; summed over that group's 2 donor atoms, 1.06"], "charges_e": ["Sc +0.43"], "dipole_D": 0.12, "symmetry_number": 2}, "MeCpH": {"spin": "singlet", "reacting_bonds": ["H–C 1.11 Å, order 0.92"], "dipole_D": 0.74, "symmetry_number": 1}}, "reaction_enthalpy_at_298_K_kJ_mol": {"ωB97M-V": -136.8, "PW6B95-D3(BJ)": -121.1, "PBE0-D3(BJ)": -128.6, "r²SCAN-D4": -141.3, "range": "20.2 kJ/mol, 15% of their mean size", "signs": "agree"}, "of_which_zero_point_kJ_mol": -1.1, "reaction_entropy_at_298_K_J_mol_K": 10.7, "ωB97M-V_reaction_free_energy_at_1_bar_kJ_mol": {"100 °C": -141.4, "200 °C": -143.4, "300 °C": -145.6, "400 °C": -147.8}, "paths": [{"whole_spin": "singlet", "tries": 208, "path": "The lowest found. A lower one may exist.", "stages": [{"saddle_between": "the reactants' complex and the products' complex, by descents on the potential, whose saddle is like this one", "imaginary_mode_cm-1": "1377i", "enthalpy_over_the_free_reactants_at_298_K_kJ_mol": {"ωB97M-V": -47.8, "PW6B95-D3(BJ)": -37.6, "PBE0-D3(BJ)": -54.9, "r²SCAN-D4": -68.7, "range": "31.1 kJ/mol, 60% of their mean size", "signs": "agree"}, "of_which_zero_point_kJ_mol": -9.4, "entropy_at_298_K_J_mol_K": -184.2, "parting": ["Sc–C 2.57 Å, order 0.39; summed over that group's 5 donor atoms, 0.58", "H–O 1.21 Å, order 0.47"], "forming": ["Sc–O 2.11 Å, order 0.42", "H–C 1.45 Å, order 0.42"], "charge_on_the_first_reactants_atoms_e": 0.03, "structure_Å": "Sc 0.00 0.00 0.00; C 1.60 2.31 -2.25; H 2.20 1.65 -2.88; H 2.19 2.58 -1.36; H 1.42 3.24 -2.82; C 0.29 1.67 -1.88; C -0.25 0.48 -2.42; H 0.25 -0.16 -3.14; C -1.55 0.29 -1.87; H -2.24 -0.52 -2.11; C -1.80 1.35 -0.97; H -2.71 1.49 -0.39; C -0.66 2.19 -0.96; H -0.54 3.10 -0.38; C -0.98 -2.75 -2.96; H -0.96 -3.72 -3.48; H -2.01 -2.56 -2.63; H -0.72 -1.98 -3.72; C -0.02 -2.78 -1.81; C 1.32 -3.27 -1.89; H 1.71 -3.81 -2.76; C 1.78 -3.48 -0.53; H 2.76 -3.86 -0.24; C 0.82 -3.00 0.34; H 0.91 -2.98 1.42; C -0.30 -2.51 -0.45; H -1.31 -2.31 -0.07; C 1.83 2.02 2.13; H 2.03 2.39 3.15; H 1.62 2.89 1.49; H 2.75 1.54 1.75; C 0.69 1.05 2.12; C 0.77 -0.36 2.31; H 1.69 -0.92 2.44; C -0.54 -0.90 2.25; H -0.81 -1.95 2.36; C -1.44 0.17 2.01; H -2.52 0.08 1.91; C -0.68 1.36 1.95; H -1.09 2.36 1.80; O 2.08 -0.10 -0.36; C 2.95 -0.31 -1.23; H 3.87 0.31 -1.21; O 2.91 -1.18 -2.15; H 2.07 -2.04 -2.03"}], "lowest_complexes_found": [{"what": "the reactants' complex", "enthalpy_over_the_free_reactants_at_298_K_kJ_mol": {"ωB97M-V": -59.3, "PW6B95-D3(BJ)": -46.8, "PBE0-D3(BJ)": -63.3, "r²SCAN-D4": -71.4, "range": "24.6 kJ/mol, 41% of their mean size", "signs": "agree"}, "entropy_at_298_K_J_mol_K": -170.6, "parting": ["Sc–C 2.42 Å, order 0.54; summed over that group's 5 donor atoms, 0.78", "H–O 1.02 Å, order 0.78"], "forming": ["Sc–O 2.17 Å, order 0.31", "H–C 1.83 Å, order 0.17"], "charge_on_the_first_reactants_atoms_e": -0.14}]}], "rates": {"°C": [100, 200, 300, 400], "log10_rate_constant_cm3_per_molecule_and_s": {"ωB97M-V": [-9.7, -10.6, -11.3, -11.8], "PW6B95-D3(BJ)": [-10.8, -11.7, -12.2, -12.6], "PBE0-D3(BJ)": [-9.5, -9.9, -10.7, -11.2], "r²SCAN-D4": [-9.5, -9.4, -9.7, -10.2], "range": [1.3, 2.3, 2.5, 2.4]}, "ωB97M-V_log10_chance_per_collision": [-0.2, -1.2, -1.9, -2.5], "ωB97M-V_limited_at_300_°C_by": "a saddle", "ωB97M-V_tunnelling_factor_at_the_highest_saddle": [1.0, 1.0, 1.0, 1.0]}, "doubts": ["Some of these results are doubtful; see the notes after them."], "notes_on_the_results": {"doubts": ["Its highest saddle lies below the free reactants in electronic energy, where transition-state theory overstates the rate. No barrier was sought on the way into the complex before it."]}, "run_times": ["search over shapes, conformers and spins, with the learned potential OrbMol-v2, 2 runs (31 to 40 atoms): 245 to 339 s each on 16 vCPUs (AMD EPYC).", "ωB97X-D3(BJ) relaxations and vibrations, and single points in four functionals, in PySCF, 2 runs (31 to 40 atoms): 3,804 to 10,749 s each on 16 vCPUs (AMD EPYC).", "search over shapes, conformers and spins, with the learned potential OrbMol-v2, 2 runs (5 to 14 atoms): 21 to 27 s each on 4 vCPUs (AMD EPYC).", "ωB97X-D3(BJ) relaxations and vibrations, and single points in four functionals, in PySCF, 2 runs (5 to 14 atoms): 63 to 354 s each on 4 vCPUs (AMD EPYC).", "search for a reaction's path, with the learned potential OrbMol-v2 (45 atoms): 3,704 s on 16 vCPUs (AMD EPYC).", "ωB97X-D3(BJ) saddle search and vibrations, and single points in four functionals, in PySCF (45 atoms): 17,052 s on 32 vCPUs (AMD EPYC).", "ωB97X-D3(BJ) relaxation of a complex, its vibrations, and single points in four functionals, in PySCF (45 atoms): 16,617 s on 32 vCPUs (Intel Xeon).", "search for a reaction's path, with the learned potential OrbMol-v2 (45 atoms): 1,663 s on 32 vCPUs (Intel Xeon)."]}